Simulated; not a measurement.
{"material": "I4/mmm Sr₂ZnN₂(110) on P6₃mc CdSe(11-20)", "family": "junctions of semiconductors and insulators", "design": {"substrate": "CdSe", "film": "Sr2ZnN2", "fit": 1}, "method": "One abrupt interface between two stoichiometric slabs in vacuum, at 0 K, with the film strained to the substrate. Indices are on the axes of each space group's standard setting. Each crystal was relaxed beforehand in r²SCAN+rVV10 in VASP. The learned potential PET-MAD ranked its faces and endings, and with D3 chose the arrangement, and but for magnetic metals and some other magnets set the film's thinning and inner displacements and each slab's far face, which DFT holds as they are. r²SCAN+rVV10 in our DFT code (PAW, 480 eV, dipole correction) relaxed up to 6 Å on each side of the interface, and the same atoms of each slab alone, for up to three pairs of endings. The values are those of the pair with the highest work of separation less the cost of its two cuts, which is the potential's less what the bare slabs gain in DFT. Band edges are those of the unstrained bulk crystals in HSE06, plus any spin–orbit shift from r²SCAN in VASP, lined up by the atoms' potentials in each slab's middle, and followed to the interface along any field there.", "check_against_measurements": {"summary": "The valence offsets were compared with published measurements on 103 pairs, whatever face was measured, and the conduction offsets on 40, many of them derived from measured gaps. They were 0.91 and 0.93 eV off (root mean square). Half of the valence offsets were within 0.38 eV, but 19 missed by over 1 eV, and the worst by 3.9 eV. Sorted afterwards, those with a face that is said to be made neutral by a partly filled plane, or with a warning of a field, did no better than predicting no change, and those with a gap of over 6 eV were about 1.2 eV off. The work and the dipole are unchecked. About a fifth of the library was added after this comparison: most of its magnets, ordered alloys and semimetals, every crystal of over 24 atoms, and those with Pr, Nd or a noble gas.", "properties": {"valence offset": {"bar": "missed, with a mean error in a change of 0.92 eV, against a bar of 0.35 and 1.76 for predicting no change", "least_change_taken_as_resolved": "0.95 eV"}, "conduction offset": {"bar": "missed, with a mean error in a change of 0.70 eV, against a bar of 0.35 and 1.42 for predicting no change", "least_change_taken_as_resolved": "0.95 eV"}}}, "known_limit": "Our DFT code often warns that a k-mesh, which is shifted off Γ, lacks the crystal's symmetry. For 107 bulk crystals with that warning, the HSE06 gaps were within 0.1 eV of VASP's. Its effect on the slabs is untested.", "warnings": ["Nothing tests how far the two crystals would react in time, or whether this interface could be grown. Other faces, endings or oxygen contents can give very different values."], "substrate": {"formula": "CdSe", "space_group": "P6_3mc", "lattice_lengths_A": [4.328, 4.328, 7.049], "face": "(11-20)", "cells_in_the_ending": 1, "outer_planes_before_relaxing": "Cd₂Se₂, Cd₂Se₂ at 2.2 Å", "on_the_relaxed_bare_face": "each element's outermost atom lies at a depth of 0.0 Å for Se and 0.7 Å for Cd", "hse06_gap_eV": 1.46, "r2scan_rvv10_gap_without_spin_orbit_coupling_eV": 1.08, "spin_orbit_coupling_included": true, "bare_ionisation_energy_eV": 6.15, "bare_electron_affinity_eV": 4.69}, "film": {"formula": "Sr2ZnN2", "space_group": "I4/mmm", "lattice_lengths_A": [3.841, 3.841, 12.784], "face": "(110)", "cells_in_the_ending": 1, "outer_planes_before_relaxing": "Sr₂ZnN₂, Sr₂ZnN₂ at 2.7 Å", "on_the_relaxed_bare_face": "each element's outermost atom lies at a depth of 0.0 Å for Zn, 0.1 Å for Sr and 0.1 Å for N", "note": "The lattice lengths are the unstrained crystal's, and the bare levels the strained film's.", "hse06_gap_eV": 1.62, "r2scan_rvv10_gap_without_spin_orbit_coupling_eV": 1.08, "spin_orbit_coupling_included": true, "bare_ionisation_energy_eV": 3.85, "bare_electron_affinity_eV": 2.23}, "fit": "3 cells of Sr₂ZnN₂(110) on 2 of CdSe(11-20), with [1-1-1] along [0001], in 105.7 Å² and 223 atoms; the film is strained by +2.8% and −1.3% in the plane and −0.3% along its normal", "values": {"valence_offset_eV": 0.21, "conduction_offset_eV": 0.37, "work_of_separation_J_per_m2": 0.84, "shortest_distance_across_A": 2.3, "interface_dipole_eV": -2.09, "alignment": "staggered (type II), with the lower conduction edge in CdSe and the higher valence edge in Sr₂ZnN₂"}, "standard_errors": {}, "definitions": {"valence_offset_eV": "The film's valence edge less the substrate's.", "conduction_offset_eV": "The film's conduction edge less the substrate's.", "work_of_separation_J_per_m2": "The energy to part the interface into two relaxed slabs, with the film still strained.", "shortest_distance_across_A": "The shortest distance between an atom of the substrate and one of the film.", "interface_dipole_eV": "How far joining raises the film's levels against the substrate's, from where a common vacuum level puts them."}, "search": ["the learned potential PET-MAD, with D3's dispersion, relaxed 32 placings, and has a work of separation of 0.88 J/m² for this one", "CdSe ends, before relaxing and in one cell of its face, in Cd₂Se₂, Cd₂Se₂ at 2.2 Å", "Sr₂ZnN₂ ends, before relaxing and in one cell of its face, in Sr₂ZnN₂, Sr₂ZnN₂ at 2.7 Å"], "other_endings": [], "bonding": "shortest distance across 2.30 Å (N–Cd, the film's atom first); contacts within 1.17 times their covalent radii and 0.7 Å of both atoms' shortest: N–Cd 3.8 per nm² at 2.30–2.48 Å, Zn–Cd 2.8 per nm² at 2.84–2.94 Å, Sr–Se 5.7 per nm² at 2.96–3.55 Å", "structure": {"cell_A": [[7.049, 0.0, 0.0], [0.0, 14.994, 0.0], [0.0, 0.0, 60.48]], "symbols": "Cd Cd Se Se Cd Cd Se Se Cd Cd Se Se Cd Cd Se Se Cd Cd Se Se Cd Cd Se Se Cd Cd Se Se Cd Cd Se Se Cd Cd Se Se Cd Cd Se Se Cd Cd Se Se Cd Cd Se Se Cd Cd Se Se Cd Cd Se Se Cd Cd Se Se Cd Cd Se Se Cd Cd Se Se Cd Cd Se Se Cd Cd Se Se Cd Cd Se Se Cd Cd Se Se Cd Cd Se Se Sr Sr Zn N N Sr Sr Zn N N Sr Sr Zn N N Sr Sr Zn N N Sr Sr Zn N N Sr Sr Zn N N Sr Sr Zn N N Sr Sr Zn N N Sr Sr Zn N N Sr Sr Zn N N Sr Sr Zn N N Sr Sr Zn N N Sr Sr Zn N N Sr Sr Zn N N Sr Sr Zn N N Sr Sr Zn N N Sr Sr Zn N N Sr Sr Zn N N Sr Sr Zn N N Sr Sr Zn N N Sr Sr Zn N N Sr Sr Zn N N Sr Sr Zn N N Sr Sr Zn N N Sr Sr Zn N N Sr Sr Zn N N Sr Sr Zn N N", "substrate_atoms": 88, "positions_from_the_learned_potential_A": [[6.67, 4.56, 8.02], [3.14, 2.93, 8.03], [4.26, 5.13, 7.33], [0.74, 2.36, 7.33], [7.03, 1.24, 9.57], [3.5, 6.25, 9.57], [4.35, 1.27, 9.66], [0.82, 6.22, 9.66], [7.02, 4.98, 11.85], [3.49, 2.51, 11.84], [4.36, 5.01, 11.78], [0.84, 2.48, 11.78], [7.05, 1.25, 13.97], [3.52, 6.25, 13.97], [4.39, 1.25, 13.97], [0.87, 6.25, 13.97], [7.05, 5.0, 16.13], [3.52, 2.5, 16.13], [4.39, 5.0, 16.13], [0.87, 2.5, 16.13], [7.05, 1.25, 18.29], [3.52, 6.25, 18.29], [4.39, 1.25, 18.29], [0.87, 6.25, 18.29], [7.05, 5.0, 20.46], [3.52, 2.5, 20.46], [4.39, 5.0, 20.46], [0.87, 2.5, 20.46], [7.05, 1.25, 22.62], [3.52, 6.25, 22.62], [4.39, 1.25, 22.62], [0.87, 6.25, 22.62], [0.04, 4.95, 24.78], [3.59, 2.59, 24.77], [4.45, 5.09, 24.8], [0.93, 2.48, 24.72], [6.94, 1.17, 26.76], [3.75, 6.25, 27.1], [4.34, 1.3, 26.93], [1.09, 6.32, 26.81], [0.65, 5.25, 29.11], [3.39, 2.52, 29.15], [4.88, 4.75, 28.93], [0.84, 2.51, 28.77], [6.67, 12.06, 8.02], [3.14, 10.42, 8.03], [4.26, 12.63, 7.33], [0.74, 9.86, 7.33], [7.03, 8.74, 9.57], [3.5, 13.75, 9.57], [4.35, 8.77, 9.66], [0.82, 13.71, 9.66], [7.02, 12.48, 11.85], [3.49, 10.01, 11.84], [4.36, 12.51, 11.78], [0.84, 9.98, 11.78], [7.05, 8.75, 13.97], [3.52, 13.74, 13.97], [4.39, 8.75, 13.97], [0.87, 13.74, 13.97], [7.05, 12.5, 16.13], [3.52, 10.0, 16.13], [4.39, 12.5, 16.13], [0.87, 10.0, 16.13], [7.05, 8.75, 18.29], [3.52, 13.74, 18.29], [4.39, 8.75, 18.29], [0.87, 13.74, 18.29], [7.05, 12.5, 20.46], [3.52, 10.0, 20.46], [4.39, 12.5, 20.46], [0.87, 10.0, 20.46], [7.05, 8.75, 22.62], [3.52, 13.74, 22.62], [4.39, 8.75, 22.62], [0.87, 13.74, 22.62], [0.02, 12.5, 24.8], [3.56, 9.85, 24.9], [4.42, 12.37, 24.67], [0.9, 10.0, 24.77], [7.03, 8.72, 26.87], [3.46, 13.86, 26.56], [4.4, 8.85, 27.22], [0.86, 13.69, 27.02], [0.03, 12.26, 29.14], [3.48, 10.57, 29.16], [4.46, 12.92, 28.79], [0.9, 9.69, 29.15], [3.57, 4.87, 53.08], [2.74, 8.28, 53.08], [6.68, 6.58, 53.15], [1.33, 5.91, 53.03], [4.98, 7.24, 53.04], [4.81, 7.33, 50.42], [1.5, 5.82, 50.42], [0.81, 9.08, 50.45], [2.51, 8.42, 50.45], [3.8, 4.73, 50.45], [3.63, 4.84, 47.73], [2.69, 8.31, 47.73], [1.98, 11.57, 47.73], [1.36, 5.99, 47.73], [4.96, 7.16, 47.73], [4.8, 7.33, 45.03], [1.51, 5.81, 45.03], [0.81, 9.07, 45.03], [2.53, 8.49, 45.02], [3.79, 4.66, 45.03], [3.63, 4.84, 42.32], [2.69, 8.31, 42.32], [6.68, 6.57, 42.32], [1.36, 5.99, 42.32], [4.96, 7.16, 42.32], [4.8, 7.33, 39.61], [1.51, 5.81, 39.61], [0.81, 9.07, 39.61], [2.53, 8.49, 39.61], [3.79, 4.66, 39.61], [3.63, 4.84, 36.9], [2.69, 8.31, 36.9], [6.68, 6.57, 36.91], [1.36, 5.99, 36.9], [4.96, 7.16, 36.9], [4.75, 7.35, 34.24], [1.45, 5.81, 34.24], [0.77, 9.08, 34.17], [2.43, 8.35, 34.16], [3.76, 4.74, 34.22], [3.53, 4.94, 31.57], [2.62, 8.25, 31.47], [6.51, 6.57, 31.44], [1.13, 5.78, 31.28], [4.9, 7.35, 31.74], [5.92, 9.87, 53.08], [5.09, 13.28, 53.08], [1.98, 11.58, 53.15], [3.68, 10.91, 53.03], [0.28, 12.23, 53.04], [0.12, 12.33, 50.42], [3.85, 10.82, 50.42], [3.16, 14.07, 50.45], [4.86, 13.42, 50.45], [6.15, 9.73, 50.45], [5.98, 9.83, 47.73], [5.04, 13.3, 47.73], [4.33, 1.57, 47.73], [3.71, 10.99, 47.73], [0.26, 12.16, 47.73], [0.1, 12.33, 45.03], [3.86, 10.8, 45.03], [3.16, 14.07, 45.03], [4.88, 13.49, 45.02], [6.14, 9.66, 45.03], [5.98, 9.83, 42.32], [5.04, 13.3, 42.32], [1.98, 11.57, 42.32], [3.71, 10.99, 42.32], [0.26, 12.16, 42.32], [0.1, 12.33, 39.61], [3.86, 10.8, 39.61], [3.16, 14.07, 39.61], [4.88, 13.49, 39.61], [6.14, 9.66, 39.61], [5.98, 9.83, 36.9], [5.04, 13.3, 36.9], [1.98, 11.57, 36.91], [3.71, 10.99, 36.9], [0.26, 12.16, 36.9], [0.13, 12.36, 34.19], [3.85, 10.81, 34.2], [3.18, 14.07, 34.19], [4.86, 13.36, 34.23], [6.15, 9.82, 34.17], [5.89, 9.74, 31.54], [5.11, 13.42, 31.64], [1.99, 11.62, 31.46], [3.6, 10.72, 31.53], [0.37, 12.49, 31.42], [1.22, 14.87, 53.08], [0.39, 3.28, 53.08], [4.33, 1.58, 53.15], [6.03, 0.91, 53.03], [2.63, 2.24, 53.04], [2.47, 2.33, 50.42], [6.2, 0.82, 50.42], [5.51, 4.08, 50.45], [0.16, 3.43, 50.45], [1.45, 14.73, 50.45], [1.28, 14.83, 47.73], [0.34, 3.31, 47.73], [6.68, 6.57, 47.73], [6.06, 0.99, 47.73], [2.61, 2.16, 47.73], [2.45, 2.34, 45.03], [6.21, 0.81, 45.03], [5.51, 4.07, 45.03], [0.18, 3.49, 45.02], [1.44, 14.66, 45.03], [1.28, 14.83, 42.32], [0.34, 3.31, 42.32], [4.33, 1.57, 42.32], [6.06, 0.99, 42.32], [2.61, 2.16, 42.32], [2.45, 2.34, 39.61], [6.21, 0.81, 39.61], [5.51, 4.07, 39.61], [0.18, 3.49, 39.61], [1.44, 14.66, 39.61], [1.28, 14.83, 36.9], [0.34, 3.31, 36.9], [4.33, 1.57, 36.91], [6.06, 0.99, 36.9], [2.61, 2.16, 36.9], [2.48, 2.34, 34.22], [6.26, 0.8, 34.27], [5.47, 4.09, 34.22], [0.14, 3.47, 34.23], [1.5, 14.76, 34.18], [1.25, 0.01, 31.25], [0.27, 3.23, 31.6], [4.46, 1.59, 31.63], [6.09, 0.86, 31.78], [2.79, 2.33, 31.52]], "relaxed_positions_A": [[6.67, 4.56, 8.02], [3.14, 2.93, 8.03], [4.26, 5.13, 7.33], [0.74, 2.36, 7.33], [7.03, 1.24, 9.57], [3.5, 6.25, 9.57], [4.35, 1.27, 9.66], [0.82, 6.22, 9.66], [7.02, 4.98, 11.85], [3.49, 2.51, 11.84], [4.36, 5.01, 11.78], [0.84, 2.48, 11.78], [7.05, 1.25, 13.97], [3.52, 6.25, 13.97], [4.39, 1.25, 13.97], [0.87, 6.25, 13.97], [7.05, 5.0, 16.13], [3.52, 2.5, 16.13], [4.39, 5.0, 16.13], [0.87, 2.5, 16.13], [7.05, 1.25, 18.29], [3.52, 6.25, 18.29], [4.39, 1.25, 18.29], [0.87, 6.25, 18.29], [7.05, 5.0, 20.46], [3.52, 2.5, 20.46], [4.39, 5.0, 20.46], [0.87, 2.5, 20.46], [7.05, 1.25, 22.62], [3.52, 6.25, 22.62], [4.39, 1.25, 22.62], [0.87, 6.25, 22.62], [0.04, 4.95, 24.78], [3.58, 2.6, 24.77], [4.46, 5.09, 24.8], [0.93, 2.48, 24.71], [6.95, 1.18, 26.76], [3.76, 6.26, 27.09], [4.34, 1.3, 26.92], [1.1, 6.33, 26.8], [0.64, 5.25, 29.1], [3.4, 2.5, 29.15], [4.89, 4.74, 28.92], [0.85, 2.52, 28.76], [6.67, 12.06, 8.02], [3.14, 10.42, 8.03], [4.26, 12.63, 7.33], [0.74, 9.86, 7.33], [7.03, 8.74, 9.57], [3.5, 13.75, 9.57], [4.35, 8.77, 9.66], [0.82, 13.71, 9.66], [7.02, 12.48, 11.85], [3.49, 10.01, 11.84], [4.36, 12.51, 11.78], [0.84, 9.98, 11.78], [7.05, 8.75, 13.97], [3.52, 13.74, 13.97], [4.39, 8.75, 13.97], [0.87, 13.74, 13.97], [7.05, 12.5, 16.13], [3.52, 10.0, 16.13], [4.39, 12.5, 16.13], [0.87, 10.0, 16.13], [7.05, 8.75, 18.29], [3.52, 13.74, 18.29], [4.39, 8.75, 18.29], [0.87, 13.74, 18.29], [7.05, 12.5, 20.46], [3.52, 10.0, 20.46], [4.39, 12.5, 20.46], [0.87, 10.0, 20.46], [7.05, 8.75, 22.62], [3.52, 13.74, 22.62], [4.39, 8.75, 22.62], [0.87, 13.74, 22.62], [0.02, 12.5, 24.8], [3.56, 9.86, 24.89], [4.43, 12.38, 24.67], [0.9, 10.0, 24.78], [7.03, 8.72, 26.87], [3.46, 13.87, 26.56], [4.41, 8.86, 27.22], [0.87, 13.69, 27.03], [0.05, 12.26, 29.15], [3.48, 10.57, 29.15], [4.48, 12.91, 28.78], [0.91, 9.69, 29.14], [3.56, 4.87, 53.09], [2.73, 8.28, 53.09], [6.67, 6.58, 53.16], [1.31, 5.91, 53.04], [4.97, 7.24, 53.04], [4.8, 7.33, 50.42], [1.49, 5.82, 50.42], [0.79, 9.08, 50.46], [2.5, 8.42, 50.46], [3.79, 4.73, 50.46], [3.62, 4.84, 47.74], [2.67, 8.31, 47.74], [1.97, 11.57, 47.74], [1.34, 5.99, 47.74], [4.95, 7.16, 47.74], [4.79, 7.34, 45.03], [1.5, 5.81, 45.03], [0.79, 9.07, 45.03], [2.52, 8.49, 45.03], [3.78, 4.66, 45.03], [3.62, 4.84, 42.33], [2.67, 8.31, 42.33], [6.67, 6.57, 42.33], [1.34, 5.99, 42.32], [4.95, 7.16, 42.33], [4.79, 7.34, 39.62], [1.5, 5.81, 39.62], [0.79, 9.07, 39.62], [2.52, 8.49, 39.62], [3.78, 4.66, 39.62], [3.62, 4.84, 36.91], [2.67, 8.31, 36.91], [6.67, 6.57, 36.91], [1.34, 5.99, 36.91], [4.95, 7.16, 36.91], [4.75, 7.34, 34.24], [1.43, 5.81, 34.23], [0.76, 9.08, 34.19], [2.42, 8.35, 34.17], [3.75, 4.75, 34.24], [3.52, 4.93, 31.56], [2.61, 8.24, 31.46], [6.5, 6.56, 31.43], [1.13, 5.78, 31.29], [4.9, 7.35, 31.75], [5.91, 9.87, 53.09], [5.08, 13.28, 53.09], [1.97, 11.58, 53.16], [3.66, 10.91, 53.04], [0.27, 12.24, 53.04], [0.1, 12.33, 50.42], [3.84, 10.82, 50.42], [3.14, 14.07, 50.46], [4.85, 13.42, 50.46], [6.14, 9.73, 50.46], [5.97, 9.83, 47.74], [5.02, 13.3, 47.74], [4.32, 1.57, 47.74], [3.69, 10.99, 47.74], [0.25, 12.16, 47.74], [0.09, 12.33, 45.03], [3.85, 10.8, 45.03], [3.14, 14.07, 45.03], [4.87, 13.49, 45.03], [6.13, 9.66, 45.03], [5.97, 9.83, 42.33], [5.02, 13.3, 42.33], [1.97, 11.57, 42.33], [3.69, 10.99, 42.32], [0.25, 12.16, 42.33], [0.09, 12.33, 39.62], [3.85, 10.8, 39.62], [3.14, 14.07, 39.62], [4.87, 13.49, 39.62], [6.13, 9.66, 39.62], [5.97, 9.83, 36.91], [5.02, 13.3, 36.91], [1.97, 11.57, 36.91], [3.69, 10.99, 36.91], [0.25, 12.16, 36.91], [0.13, 12.36, 34.18], [3.83, 10.81, 34.18], [3.17, 14.07, 34.2], [4.86, 13.35, 34.23], [6.14, 9.82, 34.18], [5.89, 9.73, 31.52], [5.1, 13.43, 31.63], [1.98, 11.61, 31.46], [3.59, 10.71, 31.53], [0.37, 12.5, 31.43], [1.21, 14.87, 53.09], [0.38, 3.29, 53.09], [4.32, 1.58, 53.16], [6.01, 0.91, 53.04], [2.62, 2.24, 53.04], [2.45, 2.33, 50.42], [6.18, 0.82, 50.42], [5.49, 4.08, 50.46], [0.15, 3.43, 50.46], [1.44, 14.73, 50.46], [1.27, 14.83, 47.74], [0.32, 3.31, 47.74], [6.67, 6.57, 47.74], [6.04, 1.0, 47.74], [2.6, 2.16, 47.74], [2.44, 2.34, 45.03], [6.2, 0.81, 45.03], [5.49, 4.07, 45.03], [0.17, 3.49, 45.03], [1.43, 14.66, 45.03], [1.27, 14.83, 42.33], [0.32, 3.31, 42.33], [4.32, 1.57, 42.33], [6.04, 1.0, 42.32], [2.6, 2.16, 42.33], [2.44, 2.34, 39.62], [6.2, 0.81, 39.62], [5.49, 4.07, 39.62], [0.17, 3.49, 39.62], [1.43, 14.66, 39.62], [1.27, 14.83, 36.91], [0.32, 3.31, 36.91], [4.32, 1.57, 36.91], [6.04, 1.0, 36.91], [2.6, 2.16, 36.91], [2.47, 2.33, 34.2], [6.25, 0.8, 34.27], [5.46, 4.09, 34.22], [0.13, 3.46, 34.23], [1.5, 14.76, 34.2], [1.25, 0.01, 31.23], [0.26, 3.23, 31.59], [4.46, 1.58, 31.63], [6.09, 0.85, 31.78], [2.8, 2.32, 31.54]], "largest_force_eV_per_A": 0.032}, "run_times": ["structure search with the learned potential PET-MAD and D3 (223 atoms): 360 s on 16 vCPUs (AMD EPYC).", "r²SCAN+rVV10 potentials and edges of a bulk crystal in our DFT code, 2 runs (4 to 5 atoms): 4 to 6 s each on 16 vCPUs (AMD EPYC).", "HSE06 band edges of a bulk crystal in our DFT code, 2 runs (4 to 5 atoms): 6 to 26 s each on 16 vCPUs (AMD EPYC, Intel Xeon).", "r²SCAN+rVV10 relaxation of a slab in our DFT code, 3 runs (88 to 223 atoms): 46 to 831 s each on 16 vCPUs (AMD EPYC, Intel Xeon).", "r²SCAN+rVV10 single point of a slab in our DFT code (223 atoms): 321 s on 60 vCPUs (AMD EPYC).", "r²SCAN+rVV10 single point of a slab in our DFT code, 2 runs (88 to 135 atoms): 109 to 131 s each on 16 vCPUs (AMD EPYC, Intel Xeon)."]}